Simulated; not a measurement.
{"reaction": "GeCl4 + AlI3 → GeCl3I + AlClI2", "what": "Exchange of ligands in the gas: Cl on Ge changes places with I on the Al of AlI3.", "about": "One reaction of two uncharged molecules in the gas. The first is a precursor for atomic layer or chemical vapour deposition, a fragment of one or the product of its earlier exchanges, and the other a co-reactant, etchant, by-product or radical that it may meet. Such reactions run where doses overlap, and are only analogues of those on a surface. The reaction was listed by rule, so the same pair may react faster in another way, and its molecules may never have been made. Each is taken as a monomer, though some, such as BH3 and many of Al's, dimerise. Formulas show which atoms are joined, and no multiple bonds.", "method": {"program": "PySCF 2.15.1, in Gaussian basis sets with density fitting. Elements beyond Kr have scalar-relativistic core potentials, and lighter ones no relativity.", "search": "The learned potential OrbMol-v2 searched each molecule's shapes, conformers and spins. It sought the path from random guesses with the bonds half made, and by drawing the free molecules together, and followed each saddle down on both sides. Isomers of one complex are taken to interconvert freely.", "structures": "The lowest few forms of each molecule and the lowest path's saddles were relaxed in ωB97X-D3(BJ), in def2-TZVP with def2-SVP on C and H. So were that path's intermediates, and the reactants' complex and the deepest one where the potential binds them by over 34 kJ/mol, in one whole spin. That functional also gave the harmonic vibrations (by finite differences), the dipoles, the Mayer bond orders and the Hirshfeld charges, whose free atoms are spherical, spin-restricted Hartree–Fock ones.", "energies": "Single points on those structures in def2-TZVPD, with no counterpoise correction. ωB97M-V is the main method, and each molecule has the spin that is lowest in it. Open shells are unrestricted, and so is a singlet saddle, pair's complex or molecule with a partly filled d shell, where ωB97X-D3(BJ) finds that lower. Those states were tested for stability only in that functional, from which the others start. The d⁰ molecules of Cr, Ru and Os were tested too, unless a doubt says otherwise, but are taken as open shells only where all four functionals prefer that by 8 kJ/mol or more, since exact exchange favours it. Other singlet molecules are restricted and untested. r²SCAN has no exact exchange, and usually puts barriers too low. Spin–orbit coupling is left out, but for the levels of free O, OH and halogen atoms, which are from separate first-order PBE0 runs in our DFT code.", "CCSD(T)": "On restricted Hartree–Fock orbitals with a frozen core, in def2-TZVPP, plus MP2's change on going to def2-QZVPP. It isn't extrapolated to a complete basis. Transition metals' outer s and p shells, and the d shells of Ga to Br and In to I, are correlated in these valence bases with no counterpoise correction, which overbinds their saddles and complexes (by up to 26 kJ/mol, or 39%, in a few tests in MP2).", "thermal_terms": "Ideal gases at 1 bar, of rigid rotors with unscaled harmonic vibrations, each in one conformer. The entropy of modes under about 100 cm⁻¹ is damped by Grimme's formula. All the methods share these terms.", "rates": "Transition-state theory from the free reactants over each saddle, with Eckart's tunnelling. That is in series with their meeting, as hard spheres 5 Å across, and with the products' parting, by detailed balance with such a meeting (or for a single product, with its falling apart at kT/h). They're forward rates, in the limit of high pressure, with any complex in a steady state. An error of 10 kJ/mol changes one eightfold at 300 °C. The shared entropies' error can be tenfold too, and isn't in the spread."}, "known_errors": ["Against measurements on small molecules, ωB97M-V missed three of our five marks. Its reaction enthalpies are off by 7 kJ/mol on average (8%) in 27 cases with no transition metal, which passed, and by 20 (24%) in 14 with one, which missed. Its 16 rates of abstraction are off threefold on average, which passed. Its 12 other rates are off twentyfold, and their changes between like cases by 106%, which missed. The worst are its only two of transition metals: Ti(NMe2)4 with NH3 is ten million times too slow, for no known reason, and Fe(CO)4 with H2, which changes spin, 20,000 times too fast. Its 20 activation energies are off by 7 kJ/mol (42%), which missed. In that order CCSD(T), which lacks that Ti case, is off by 6%, 16%, elevenfold, eightfold and 21%. Four more cases have no calculated rate. Nearly all the rates are of silanes and germanes, and none is of Mo, W, Ru, Rh or Ir, nor of an exchange between centres, a silylation, an addition to an oxo or a transfer of O.", "In 47 random cases with a rate, most of them small, a separate search from other random starts gave one over ten times higher in 1 (2%), by 300,000 times, and over ten times lower in 2.", "DFT refines only the potential's lowest saddle for a stage, unless that fails. "], "molecules": {"GeCl4": {"spin": "singlet", "reacting_bonds": ["Ge–Cl 2.11 Å, order 1.12"], "charges_e": ["Ge +0.42"], "dipole_D": 0.0, "symmetry_number": 12}, "AlI3": {"spin": "singlet", "reacting_bonds": ["Al–I 2.43 Å, order 1.29"], "charges_e": ["Al +0.35"], "dipole_D": 0.01, "symmetry_number": 6}, "GeCl3I": {"spin": "singlet", "reacting_bonds": ["Ge–I 2.45 Å, order 1.11"], "charges_e": ["Ge +0.36"], "dipole_D": 1.1, "symmetry_number": 3}, "AlClI2": {"spin": "singlet", "reacting_bonds": ["Al–Cl 2.07 Å, order 1.26"], "charges_e": ["Al +0.41"], "dipole_D": 0.55, "symmetry_number": 2}}, "reaction_enthalpy_at_298_K_kJ_mol": {"ωB97M-V": -18.4, "PW6B95-D3(BJ)": -18.4, "PBE0-D3(BJ)": -16.8, "r²SCAN-D4": -18.8, "CCSD(T)": -17.6, "range": "2.0 kJ/mol, 11% of their mean size", "signs": "agree"}, "of_which_zero_point_kJ_mol": -0.2, "reaction_entropy_at_298_K_J_mol_K": 23.0, "ωB97M-V_reaction_free_energy_at_1_bar_kJ_mol": {"100 °C": -27.0, "200 °C": -29.3, "300 °C": -31.6, "400 °C": -34.0}, "paths": [{"whole_spin": "singlet", "tries": 216, "path": "The lowest found. A lower one may exist.", "stages": [{"saddle_between": "the reactants' complex and the products' complex, by descents in DFT", "imaginary_mode_cm-1": "64i", "enthalpy_over_the_free_reactants_at_298_K_kJ_mol": {"ωB97M-V": 35.8, "PW6B95-D3(BJ)": 24.3, "PBE0-D3(BJ)": 24.5, "r²SCAN-D4": 33.0, "CCSD(T)": 41.2, "range": "16.9 kJ/mol, 53% of their mean size", "signs": "agree"}, "of_which_zero_point_kJ_mol": 1.7, "entropy_at_298_K_J_mol_K": -171.7, "parting": ["Ge–Cl 2.39 Å, order 0.58", "Al–I 2.56 Å, order 0.78"], "forming": ["Ge–I 2.77 Å, order 0.65", "Al–Cl 2.26 Å, order 0.71"], "charge_on_the_first_reactants_atoms_e": 0.01, "structure_Å": "Cl 0.00 0.00 0.00; Ge 1.93 0.69 -0.62; Cl 3.85 -0.03 -1.86; Cl 2.67 2.32 0.51; Cl 1.28 1.54 -2.49; Al 5.09 -0.94 -0.19; I 2.91 -1.22 1.13; I 6.01 -3.07 -0.94; I 6.53 0.77 0.78"}], "lowest_complexes_found": [{"what": "the products' complex", "enthalpy_over_the_free_reactants_at_298_K_kJ_mol": {"ωB97M-V": -52.7, "PW6B95-D3(BJ)": -56.6, "PBE0-D3(BJ)": -52.8, "r²SCAN-D4": -46.4, "range": "10.2 kJ/mol, 20% of their mean size", "signs": "agree"}, "entropy_at_298_K_J_mol_K": -150.8, "parting": ["Ge–Cl 3.65 Å, order 0.04", "Al–I 4.23 Å, order 0.00"], "forming": ["Ge–I 2.42 Å, order 1.20", "Al–Cl 2.10 Å, order 1.16"], "other_bonds_between_the_two": ["Cl–Al 2.46 Å, order 0.45"], "charge_on_the_first_reactants_atoms_e": 0.0}]}], "rates": {"°C": [100, 200, 300, 400], "log10_rate_constant_cm3_per_molecule_and_s": {"ωB97M-V": [-20.5, -19.4, -18.6, -18.1], "PW6B95-D3(BJ)": [-18.9, -18.1, -17.6, -17.2], "PBE0-D3(BJ)": [-18.9, -18.1, -17.6, -17.2], "r²SCAN-D4": [-20.1, -19.1, -18.4, -17.9], "CCSD(T)": [-21.3, -20.0, -19.1, -18.5], "range": [2.4, 1.9, 1.5, 1.3]}, "ωB97M-V_log10_chance_per_collision": [-10.8, -9.7, -9.0, -8.5], "ωB97M-V_limited_at_300_°C_by": "a saddle", "ωB97M-V_tunnelling_factor_at_the_highest_saddle": [1.0, 1.0, 1.0, 1.0]}, "run_times": ["search over shapes, conformers and spins, with the learned potential OrbMol-v2, 4 runs (4 to 5 atoms): 13 to 18 s each on 4 vCPUs (AMD EPYC).", "ωB97X-D3(BJ) relaxations and vibrations, and single points in four functionals, in PySCF, 4 runs (4 to 5 atoms): 91 to 207 s each on 8 vCPUs (AMD EPYC, Intel Xeon).", "search for a reaction's path, with the learned potential OrbMol-v2, 2 runs (9 atoms): 163 to 210 s each on 16 vCPUs (AMD EPYC, Intel Xeon).", "ωB97X-D3(BJ) saddle search and vibrations, and single points in four functionals, in PySCF (9 atoms): 4,766 s on 16 vCPUs (Intel Xeon).", "ωB97X-D3(BJ) relaxation of a complex, its vibrations, and single points in four functionals, in PySCF (9 atoms): 1,729 s on 16 vCPUs (AMD EPYC).", "CCSD(T) in a triple-zeta basis, and MP2 in that and a quadruple-zeta one, in PySCF (9 atoms): 6,657 s on 32 vCPUs (AMD EPYC).", "CCSD(T) in a triple-zeta basis, and MP2 in that and a quadruple-zeta one, in PySCF, 4 runs (4 to 5 atoms): 207 to 455 s each on 8 vCPUs (AMD EPYC)."]}